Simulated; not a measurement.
{"formula": "MgThSe3", "space_group": "Cmcm", "property": "orbital make-up of the electronic states", "method": {"name": "r²SCAN, with Löwdin's projections of the states", "program": "our DFT code", "known_error": "In our tests on 61 crystals, our DFT code and VASP agreed within 0.05 eV on a centre and 1 point on a share nine times in ten, but another choice of orbitals often changes a share by 10 to 60% of itself, and typically moves a centre by 0.1 eV, or by 0.3 for an early metal's d and 0.7 for a metal's p."}, "notes": ["Our DFT code projects the states on free atoms' orbitals, made orthogonal by Löwdin's method, and our own script averages over energy, so counts and shares are approximate.", "A shell's centre is the mean energy of the middle 80% of its filled states, over all its element's atoms, and its marks are the means around their 10% and 90% points. Its count includes its share of the bonds, so a formally empty shell has one too.", "Energies are from the valence-band top, and states are counted down to −12 eV, or −17 for Th 6d and Se 4p. A shell may have gaps between its marks, so its centre is a mean and needn't be a level. Weight in a distant band can pull a mark far out, and the centre too.", "The shares of the highest filled and the lowest empty state are means over any states that are degenerate with them. Those within 0.3 eV can differ, since a flatter band nearby can outweigh that state.", "In reality the 5f states of Th are much changed by spin–orbit coupling and by correlation, which are left out, so their figures are only a rough guide.", "The rest of the states lies in shells that aren't named, such as most elements' outer s, or in no orbital, as between the atoms. Most metals' empty p shells aren't projected on, so their neighbours' counts and shares take in part of that weight.", "The d shell of Th is wide enough to take in part of the neighbours' states, so its weight in the filled states can be too high.", "The f shell of Th is empty in the free atom, so its count is mixed in from other states, and its weight in the filled states depends much on the projection.", "r²SCAN puts the empty f levels of Th too low, so their share of the lowest empty states can be too high.", "These states are calculated without spin–orbit coupling, which would split Se 4p, Th 5f and Th 6d.", "The remaining notes are on the crystal's structure and ground state.", "The gap in r²SCAN is typically 20 to 30% too narrow, by our tests."], "structure": {"cell": {"a": 4.053, "b": 12.912, "c": 9.37}, "sites": [["Mg", "4a", 0, 0, 0], ["Th", "4c", 0, 0.2515, 0.25], ["Se", "4c", 0, 0.916, 0.25], ["Se", "8f", 0, 0.3554, 0.5598]], "relaxed_in": "r²SCAN", "starting_structure": "a guess, made by putting other elements into another crystal's structure, and relaxing or resizing it with learned potentials"}, "values": {"filled_shells": {"Th 6d": {"electrons_per_atom": 2.3, "centre_eV": null, "lower_mark_eV": null, "upper_mark_eV": -1.6}, "Th 5f": {"electrons_per_atom": 0.6, "centre_eV": -1.98, "lower_mark_eV": -3.6, "upper_mark_eV": -1.0}, "Se 4p": {"electrons_per_atom": 4.8, "centre_eV": -2.63, "lower_mark_eV": -4.4, "upper_mark_eV": -1.2}}, "shares_within_0.3_eV_of_the_valence_band_top_percent": {"Se 4p": 93, "Th 5f": 3, "the rest": 4}, "shares_within_0.3_eV_of_the_conduction_band_bottom_percent": {"Th 6d": 57, "Th 5f": 19, "Se 4p": 14, "the rest": 10}, "shares_of_the_highest_filled_state_percent": {"Se 4p": 97, "Th 5f": 1, "the rest": 2}, "shares_of_the_lowest_empty_state_percent": {"Th 6d": 61, "Se 4p": 16, "Th 5f": 13, "the rest": 11}}, "ground_state": {"method": "r²SCAN", "program": "our DFT code", "energy_above_hull_meV_per_atom": 10, "magnetic_order": "none"}, "notes_on_the_results": {"notes": ["Part of Th 6d lies far down, among the s bands, which pull its lower mark down to −12.3 eV, and can pull its centre too, which comes out at −3.99 eV, so neither is given as a value."]}, "run_times": {"this_property": ["Our DFT code, r²SCAN single point with density of states (10 atoms, 147 k-points, 1,176-point k-mesh for the density of states): 43 s on 16 vCPUs (Intel Xeon)."]}}